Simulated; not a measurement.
{"reaction": "Mo(N(CH3)2)4 + CH3CH(CH3)OH → Mo(CH3CH(CH3)O)(N(CH3)2)3 + HN(CH3)2", "what": "Protolysis in the gas: the CH3CH(CH3)O of CH3CH(CH3)OH takes the place of N(CH3)2 on Mo, and that leaves with its H.", "abbreviations": {"CH3CH(CH3)O": "isopropoxide"}, "about": "One reaction of two uncharged molecules in the gas. The first is a precursor for atomic layer or chemical vapour deposition, a fragment of one or the product of its earlier exchanges, and the other a co-reactant, etchant, by-product or radical that it may meet. Such reactions run where doses overlap, and are only analogues of those on a surface. The reaction was listed by rule, so the same pair may react faster in another way, and its molecules may never have been made. Each is taken as a monomer, though some, such as BH3 and many of Al's, dimerise. Formulas show which atoms are joined, and no multiple bonds.", "method": {"program": "PySCF 2.15.1, in Gaussian basis sets with density fitting. Elements beyond Kr have scalar-relativistic core potentials, and lighter ones no relativity.", "search": "The learned potential OrbMol-v2 searched each molecule's shapes, conformers and spins. It sought the path from random guesses with the bonds half made, and by drawing the free molecules together, and followed each saddle down on both sides. Isomers of one complex are taken to interconvert freely.", "structures": "The lowest few forms of each molecule and the lowest path's saddles were relaxed in ωB97X-D3(BJ), in def2-TZVP with def2-SVP on C and H. So were that path's intermediates, and the reactants' complex and the deepest one where the potential binds them by over 34 kJ/mol, in one whole spin. That functional also gave the harmonic vibrations (by finite differences), the dipoles, the Mayer bond orders and the Hirshfeld charges, whose free atoms are spherical, spin-restricted Hartree–Fock ones.", "energies": "Single points on those structures in def2-TZVPD, with no counterpoise correction. ωB97M-V is the main method, and each molecule has the spin that is lowest in it. Open shells are unrestricted, and so is a singlet saddle, pair's complex or molecule with a partly filled d shell, where ωB97X-D3(BJ) finds that lower. Those states were tested for stability only in that functional, from which the others start. The d⁰ molecules of Cr, Ru and Os were tested too, unless a doubt says otherwise, but are taken as open shells only where all four functionals prefer that by 8 kJ/mol or more, since exact exchange favours it. Other singlet molecules are restricted and untested. r²SCAN has no exact exchange, and usually puts barriers too low. Spin–orbit coupling is left out, but for the levels of free O, OH and halogen atoms, which are from separate first-order PBE0 runs in our DFT code.", "thermal_terms": "Ideal gases at 1 bar, of rigid rotors with unscaled harmonic vibrations, each in one conformer. The entropy of modes under about 100 cm⁻¹ is damped by Grimme's formula. All the methods share these terms.", "rates": "Transition-state theory from the free reactants over each saddle, with Eckart's tunnelling. That is in series with their meeting, as hard spheres 5 Å across, and with the products' parting, by detailed balance with such a meeting (or for a single product, with its falling apart at kT/h). They're forward rates, in the limit of high pressure, with any complex in a steady state. An error of 10 kJ/mol changes one eightfold at 300 °C. The shared entropies' error can be tenfold too, and isn't in the spread."}, "known_errors": ["Against measurements on small molecules, ωB97M-V missed three of our five marks. Its reaction enthalpies are off by 7 kJ/mol on average (8%) in 27 cases with no transition metal, which passed, and by 20 (24%) in 14 with one, which missed. Its 16 rates of abstraction are off threefold on average, which passed. Its 12 other rates are off twentyfold, and their changes between like cases by 106%, which missed. The worst are its only two of transition metals: Ti(NMe2)4 with NH3 is ten million times too slow, for no known reason, and Fe(CO)4 with H2, which changes spin, 20,000 times too fast. Its 20 activation energies are off by 7 kJ/mol (42%), which missed. In that order CCSD(T), which lacks that Ti case, is off by 6%, 16%, elevenfold, eightfold and 21%. Four more cases have no calculated rate. Nearly all the rates are of silanes and germanes, and none is of Mo, W, Ru, Rh or Ir, nor of an exchange between centres, a silylation, an addition to an oxo or a transfer of O.", "In 47 random cases with a rate, most of them small, a separate search from other random starts gave one over ten times higher in 1 (2%), by 300,000 times, and over ten times lower in 2.", "DFT refines only the potential's lowest saddle for a stage, unless that fails. "], "molecules": {"Mo(N(CH3)2)4": {"spin": "singlet", "reacting_bonds": ["Mo–N 1.93 Å, order 0.96"], "charges_e": ["Mo +0.64"], "dipole_D": 0.0, "symmetry_number": 4}, "CH3CH(CH3)OH": {"spin": "singlet", "reacting_bonds": ["H–O 0.96 Å, order 0.98"], "dipole_D": 1.7, "symmetry_number": 1}, "Mo(CH3CH(CH3)O)(N(CH3)2)3": {"spin": "singlet", "other_spins_over_it_kJ_mol": {"triplet": {"ωB97M-V": 36.6, "PW6B95-D3(BJ)": 36.0, "PBE0-D3(BJ)": 27.3, "r²SCAN-D4": 21.1}}, "reacting_bonds": ["Mo–O 1.90 Å, order 0.88"], "charges_e": ["Mo +0.66"], "dipole_D": 1.12, "symmetry_number": 1}, "HN(CH3)2": {"spin": "singlet", "reacting_bonds": ["H–N 1.01 Å, order 0.98"], "dipole_D": 1.07, "symmetry_number": 1}}, "reaction_enthalpy_at_298_K_kJ_mol": {"ωB97M-V": -23.7, "PW6B95-D3(BJ)": -25.4, "PBE0-D3(BJ)": -17.5, "r²SCAN-D4": -21.9, "range": "7.9 kJ/mol, 36% of their mean size", "signs": "agree"}, "of_which_zero_point_kJ_mol": 4.3, "reaction_entropy_at_298_K_J_mol_K": -3.3, "ωB97M-V_reaction_free_energy_at_1_bar_kJ_mol": {"100 °C": -22.5, "200 °C": -22.0, "300 °C": -21.5, "400 °C": -21.0}, "paths": [{"whole_spin": "singlet", "tries": 224, "path": "The lowest found. A lower one may exist.", "stages": [{"saddle_between": "the reactants' complex and the products' complex, by descents on the potential, whose saddle is like this one", "imaginary_mode_cm-1": "840i", "enthalpy_over_the_free_reactants_at_298_K_kJ_mol": {"ωB97M-V": 7.1, "PW6B95-D3(BJ)": 13.6, "PBE0-D3(BJ)": 10.5, "r²SCAN-D4": 4.0, "range": "9.6 kJ/mol, 109% of their mean size", "signs": "agree"}, "of_which_zero_point_kJ_mol": -0.5, "entropy_at_298_K_J_mol_K": -196.3, "parting": ["Mo–N 2.12 Å, order 0.66", "H–O 1.26 Å, order 0.44"], "forming": ["Mo–O 2.37 Å, order 0.32", "H–N 1.22 Å, order 0.51"], "charge_on_the_first_reactants_atoms_e": 0.15, "structure_Å": "Mo 0.00 0.00 0.00; C 0.16 -1.64 -2.42; H 1.18 -1.66 -2.02; H 0.21 -1.34 -3.49; H -0.24 -2.68 -2.39; N -0.68 -0.73 -1.65; C -2.04 -0.76 -2.15; H -2.06 -0.49 -3.23; H -2.50 -1.76 -2.07; H -2.66 -0.04 -1.61; C 2.26 0.90 -1.74; H 3.07 0.27 -2.17; H 2.65 1.93 -1.66; H 1.42 0.90 -2.45; N 1.83 0.38 -0.45; C 2.90 0.42 0.53; H 2.53 0.09 1.51; H 3.33 1.44 0.63; H 3.73 -0.25 0.23; C 1.16 -2.39 1.20; H 0.73 -3.38 0.94; H 1.87 -2.12 0.41; H 1.72 -2.52 2.14; N 0.12 -1.38 1.35; C -0.86 -1.80 2.33; H -0.36 -2.02 3.29; H -1.60 -1.01 2.48; H -1.39 -2.72 2.02; C -0.49 2.94 -0.63; H 0.52 3.17 -1.04; H -0.96 3.90 -0.34; H -1.09 2.49 -1.44; N -0.41 2.02 0.49; C 0.34 2.56 1.62; H 1.38 2.79 1.34; H 0.35 1.82 2.44; H -0.13 3.48 2.01; C -4.06 -0.98 0.80; H -3.95 -1.36 1.83; H -5.13 -1.02 0.54; H -3.51 -1.65 0.13; C -3.52 0.44 0.70; H -3.75 0.83 -0.31; C -4.21 1.37 1.71; H -3.82 2.40 1.61; H -4.02 1.03 2.73; H -5.30 1.40 1.54; O -2.13 0.45 0.94; H -1.47 1.51 0.80"}], "lowest_complexes_found": [{"what": "the products' complex", "enthalpy_over_the_free_reactants_at_298_K_kJ_mol": {"ωB97M-V": -63.8, "PW6B95-D3(BJ)": -60.1, "PBE0-D3(BJ)": -49.4, "r²SCAN-D4": -54.8, "range": "14.4 kJ/mol, 25% of their mean size", "signs": "agree"}, "entropy_at_298_K_J_mol_K": -185.6, "parting": ["Mo–N 2.53 Å, order 0.23", "H–O 2.14 Å, order 0.00"], "forming": ["Mo–O 1.95 Å, order 0.81", "H–N 1.01 Å, order 0.93"], "charge_on_the_first_reactants_atoms_e": 0.13}, {"what": "the reactants' complex", "enthalpy_over_the_free_reactants_at_298_K_kJ_mol": {"ωB97M-V": -27.1, "PW6B95-D3(BJ)": -23.1, "PBE0-D3(BJ)": -27.9, "r²SCAN-D4": -27.7, "range": "4.8 kJ/mol, 18% of their mean size", "signs": "agree"}, "entropy_at_298_K_J_mol_K": -161.8, "parting": ["Mo–N 1.96 Å, order 0.79", "H–O 0.98 Å, order 0.91"], "forming": ["Mo–O 3.84 Å, order 0.00", "H–N 1.92 Å, order 0.05"], "charge_on_the_first_reactants_atoms_e": 0.06}]}], "rates": {"°C": [100, 200, 300, 400], "log10_rate_constant_cm3_per_molecule_and_s": {"ωB97M-V": [-17.5, -17.1, -16.9, -16.7], "PW6B95-D3(BJ)": [-18.4, -17.9, -17.5, -17.2], "PBE0-D3(BJ)": [-17.9, -17.5, -17.2, -16.9], "r²SCAN-D4": [-17.0, -16.8, -16.6, -16.4], "range": [1.4, 1.1, 0.9, 0.8]}, "ωB97M-V_log10_chance_per_collision": [-8.0, -7.7, -7.5, -7.3], "ωB97M-V_limited_at_300_°C_by": "a saddle", "ωB97M-V_tunnelling_factor_at_the_highest_saddle": [1.6, 1.3, 1.2, 1.2]}, "run_times": ["search over shapes, conformers and spins, with the learned potential OrbMol-v2, 2 runs (37 to 39 atoms): 236 to 370 s each on 16 vCPUs (AMD EPYC).", "ωB97X-D3(BJ) relaxations and vibrations, and single points in four functionals, in PySCF, 2 runs (37 to 39 atoms): 9,004 to 18,221 s each on 16 vCPUs (AMD EPYC).", "search over shapes, conformers and spins, with the learned potential OrbMol-v2, 2 runs (10 to 12 atoms): 19 to 25 s each on 4 vCPUs (AMD EPYC).", "ωB97X-D3(BJ) relaxations and vibrations, and single points in four functionals, in PySCF, 2 runs (10 to 12 atoms): 95 to 201 s each on 4 vCPUs (AMD EPYC).", "search for a reaction's path, with the learned potential OrbMol-v2 (49 atoms): 2,845 s on 16 vCPUs (Intel Xeon).", "ωB97X-D3(BJ) saddle search and vibrations, and single points in four functionals, in PySCF (49 atoms): 19,810 s on 32 vCPUs (AMD EPYC).", "ωB97X-D3(BJ) relaxation of a complex, its vibrations, and single points in four functionals, in PySCF, 2 runs (49 atoms): 13,985 to 20,939 s each on 32 vCPUs (AMD EPYC).", "search for a reaction's path, with the learned potential OrbMol-v2 (49 atoms): 2,525 s on 32 vCPUs (Intel Xeon)."]}